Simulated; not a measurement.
{"property": "ideal shear strength", "host": "TaN", "host_structure": "rock-salt", "load": "shear on (1 1 0) along [1 -1 0]", "series": ["Ideal strengths of rock-salt TaN", "The ideal strength of rock-salt crystals in shear on (1 1 0) along [1 -1 0]"], "definition": "The crystal's (1 1 0) planes, whose normal is z, are sheared evenly towards [1 -1 0], which is x, with its atoms and the other five stresses relaxed. The ideal strength is the first peak of the true stress against the engineering strain, along a path that keeps the cell's periodicity and the symmetry that the load leaves. It is an upper bound for a crystal with no defects, and real ones usually fail far below it.", "method": "r²SCAN, PBEsol and RPBE each relaxed the crystal and followed its own path, in VASP 6.6.1 (a patched build), in a cell of 2 atoms with 6,859 k-points and Methfessel–Paxton smearing of 0.2 eV. All values are from plane waves to 600 eV and the PAW datasets Ta_sv_GW and N_GW_new. Stresses were corrected for the basis's Pulay stress. An optimiser of ours relaxed whatever the load's symmetry leaves free, until what was left should change the stress by about 1% or 0.02 GPa, though a point, even the peak, can be some 6% high where the crystal is about to give way. The highest point was then nudged, within that symmetry, and relaxed again more tightly. A fall of under 2% or 0.12 GPa isn't counted as a peak. The peak is the highest calculated point, so its strain can be off by half a step, and its stress can be about 2% low. The runs had no spin, and at the highest stress a start from parallel moments found no lower state. There is no spin–orbit coupling, zero-point motion or temperature.", "known_errors": "On the cases calculated so far, the main method missed its check against published measurements, most of them taken from abstracts or at second hand: a crystal's lowest limit in shear differed from the stress at an indenter's first pop-in by 38% (1.9 GPa) at the median of 22 crystals, and was the higher in 12, and the order was right in 83% of the pairs whose measurements differ by over 30%. In a sample of cases, a finer k-mesh with less smearing moved most peaks by under 1%, but several metals' by up to 7%. Where a curve pauses, the mesh can also decide whether that pause counts as the first peak, and so change the value severalfold. Single points in a second code, our DFT code, on the same structures gave most peak stresses within 2%, and all over 1 GPa within 6%. A metal's first slope is less certain than its peak. ", "doubts": ["Some of these results are doubtful; see the notes after them."], "peak_stress_GPa": {"r2SCAN": 23.0, "PBEsol": 24.5, "RPBE": 18.7}, "agreement": "The methods span 5.8 GPa, or 26% of their mean size.", "strain_at_the_peak_percent": {"r2SCAN": 13.0, "PBEsol": 16.0, "RPBE": 14.0}, "how_the_path_ends": {"r2SCAN, PBEsol and RPBE": "The stress passes through a smooth peak."}, "earlier_instability": "Whether a distortion that the path forbids sets in earlier wasn't tested.", "peak_stress_over_modulus_under_this_load_r2SCAN": 0.074, "unstrained_crystal": {"space_group": "Fm-3m (225)", "conventional_cell_to_which_the_indices_refer": {"r2SCAN": {"a_ang": 4.396}, "PBEsol": {"a_ang": 4.377}, "RPBE": {"a_ang": 4.439}}, "modulus_under_this_load_from_the_elastic_constants_r2SCAN_GPa": 313, "the_same_from_a_parabola_through_the_path's_first_three_points_r2SCAN_GPa": 320, "structure_r2SCAN": {"cell_ang": [[-1.554, -2.198, 1.554], [1.554, -2.198, 1.554], [0.0, 0.0, 3.108]], "atoms_ang": ["Ta 0.000 0.000 0.000", "N 0.000 -2.198 3.108"]}}, "path_r2SCAN": {"columns": ["strain_percent", "stress_GPa", "energy_meV_per_atom", "volume_change_percent", "strain_along_z_percent", "the_Ta–N_bond_that_stretches_most_ang"], "rows": ["0.0 | 0.0 | 0.0 | 0.0 | 0.0 | 2.198", "1.4 | 4.34 | 2.0 | 0.0 | 0.1 | 2.214", "3.5 | 10.3 | 12.3 | 0.2 | 0.5 | 2.24", "7.0 | 17.5 | 45.2 | 0.9 | 2.0 | 2.288", "10.5 | 21.6 | 90.6 | 1.9 | 3.8 | 2.344", "12.2 | 22.9 | 116.6 | 2.6 | 5.0 | 2.373", "13.0 | 23.0 | 128.0 | 2.9 | 5.7 | 2.387", "14.0 | 22.8 | 145.0 | 3.2 | 7.4 | 2.405", "17.5 | 21.6 | 198.7 | 4.4 | 15.5 | 2.48"]}, "path_PBEsol_strain_percent_and_stress_GPa": "0.0 0.0; 1.4 4.61; 3.5 10.7; 7.0 18.0; 10.5 22.5; 14.0 24.3; 16.0 24.5; 17.5 24.4; 19.2 23.9; 21.0 22.8", "path_RPBE_strain_percent_and_stress_GPa": "0.0 0.0; 1.4 3.86; 3.5 8.87; 7.0 14.4; 10.5 17.7; 12.2 18.5; 14.0 18.7; 17.5 18.7; 21.0 17.1", "at_the_highest_stress_r2SCAN": {"space_group": "C2/m (12)", "stresses_xx_yy_zz_yz_xz_xy_GPa_tension_positive": [-0.01, -0.01, -0.02, 0.0, 23.0, 0.0], "bonds_in_the_cell_with_their_lengths_unstrained_and_here_ang": ["2 Ta–N: 2.20 to 2.39", "2 Ta–N: 2.20 to 2.17", "2 Ta–N: 2.20 to 2.11"], "structure": {"cell_ang": [[-1.327, -2.174, 1.643], [1.731, -2.174, 1.643], [0.404, 0.0, 3.286]], "atoms_ang": ["Ta 0.000 0.000 0.000", "N 0.404 -2.174 3.286"]}}, "notes_on_the_results": {"doubts": ["In r²SCAN this structure is unstable, or nearly so, even with no load: its lowest phonon is 9.84i THz at q = (1, 0, 0), and its stiffness's least eigenvalue 45 GPa. So the values are those of a crystal that may distort only as far as its cell and symmetry allow."]}, "run_times": ["r²SCAN relaxation of the crystal, in VASP (2 atoms): 257 s on 16 vCPUs (AMD EPYC).", "r²SCAN relaxations along the path, in VASP, 2 runs (2 atoms): 978 to 1,396 s each on 16 vCPUs (AMD EPYC).", "r²SCAN single point at the peak, and a trial of moments, in VASP (2 atoms): 544 s on 16 vCPUs (Intel Xeon).", "r²SCAN phonons and stiffness of the unstrained crystal, in VASP (32 atoms): 1,301 s on 32 vCPUs (AMD EPYC).", "PBEsol relaxation of the crystal, in VASP (2 atoms): 36 s on 16 vCPUs (AMD EPYC).", "PBEsol relaxations along the path, in VASP (2 atoms): 1,033 s on 16 vCPUs (AMD EPYC).", "RPBE relaxation of the crystal, in VASP (2 atoms): 27 s on 16 vCPUs (AMD EPYC).", "RPBE relaxations along the path, in VASP (2 atoms): 856 s on 16 vCPUs (AMD EPYC)."]}